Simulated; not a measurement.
{"subject": "Segregation of F to the (11-23)[1-100] symmetric tilt boundary of Ru (hcp)", "series": ["Guests at the (11-23)[1-100] symmetric tilt boundary of Ru (hcp), in which the guest changes", "F at the grain boundaries of Ru (hcp), in which the boundary changes", "F at the (11-23)[1-100] symmetric tilt boundary of hcp metals, in which the host changes"], "method": "Plane-wave PAW r²SCAN, at a cutoff of 570 eV, with no spin–orbit coupling, zero-point energy or entropy. The periodic cell has 156 sites and one guest for every 0.83 nm² of the boundary, 9.2 Å from its images. Its size is fixed, and its second boundary, whose atoms are held, is 13.0 Å away. The learned potential PET-MAD proposed forms at the boundary from 64 starts. r²SCAN relaxed 8 of those forms, mostly the likeliest to be lowest. The perfect crystal, in a cell of 96 sites, was searched likewise. The starts had the guest both on sites and in holes, and an atom that it replaces goes to the perfect crystal. A guest beside a vacancy wasn't tried, and a large one may lie lower there. Relaxations ran to 0.015 eV/Å, looser than the program's default, on 4 k-points with a Gaussian smearing of 0.25 eV. Each energy is a single point on 25 k-points, at a smearing of 0.15 eV, with a search for lower electronic states, extrapolated to no smearing. In those the program solves a few k-points and interpolates to the rest, which isn't its default, and the search's trials take a coarser mesh. The other cells' meshes are about as dense. The other methods are such single points on r²SCAN's lowest structures, scaled to their own volume of Ru: PBEsol (510 eV, lengths × 0.9954) and RPBE (510 eV, lengths × 1.0116). Neighbours are an element's atoms up to 1.25 times as far as its nearest. A segregation energy is a form's energy less that of the guest's lowest form in the perfect crystal, so a negative one means that the boundary binds it. Whether the guest would dissolve or precipitate isn't tested.", "known_errors": "In our tests on 14 cases in metals, twice the area moved the lowest segregation energy by 0.04 eV on average (6% of the mean size, and at most 0.20 eV), and the change in the work of separation by 0.05 eV on average (5% of the mean size, and at most 0.39 eV). Harder searches on other potentials found a form over 0.05 eV lower, in the bulk or at the boundary, in none of 40 random cases, and on the faces in 1 of 40.", "lab_check": "This sort missed its lab check, of segregation energies in metals. Differences between guests' enthalpies in one metal were off by 0.43 eV, or 139% of their measured size. The median of three of our higher-energy boundaries stood for a polycrystal. Ours is the lowest site's energy at 0 K, while a measurement is made hot, and averages over many sites.", "clean_boundary": {"method": "r²SCAN", "crystal": "hcp", "disorientation_deg": 87.18, "energy_J_m2": 1.886, "excess_volume_A": 0.29, "work_of_separation_J_m2": 5.13, "roomiest_hole_radius_A": 2.09, "roomiest_hole_radius_in_the_bulk_A": 1.89, "repeat_in_coincidence_cells": 1, "found_by": "A search of 1,621 trials on interatomic potentials, ranked by the learned PET-MAD, varied the grains' slide, the boundary's number of atoms and its repeat, at the crystal's composition. r²SCAN relaxed the lowest candidates, and this is the lowest of those that ended soundly, or the simplest that ties with it."}, "in_the_perfect_crystal": [{"form": "in place of Ru", "r²SCAN": {"site_without_the_guest": {"neighbours": "12 Ru at a mean 2.67 Å", "Voronoi_volume_A3": 13.5}, "guest_off_that_site_A": 0.73, "guest_to_neighbours_A": {"Ru": [2.14, 2.15, 2.15]}, "guest_Voronoi_volume_A3": 13.5, "largest_move_of_the_host_A": 0.06, "guest_Bader_charge_e": -0.68}}, {"form": "interstitial", "r²SCAN": {"nearest_site_of_the_clean_cell_A": 1.68, "guest_to_neighbours_A": {"Ru": [1.99, 1.99, 1.99, 2.32, 2.32, 2.32]}, "guest_Voronoi_volume_A3": 9.9, "largest_move_of_the_host_A": 0.3, "guest_Bader_charge_e": -0.73, "above_the_lowest_eV": 1.62}}], "at_the_boundary": [{"form": "in place of Ru, 0.5 Å from the plane", "such_places_per_nm2": 7.26, "r²SCAN": {"site_without_the_guest": {"neighbours": "10 Ru at a mean 2.67 Å", "Voronoi_volume_A3": 14.6}, "guest_off_that_site_A": 0.75, "guest_to_neighbours_A": {"Ru": [2.17, 2.25, 2.26, 2.38]}, "guest_Voronoi_volume_A3": 14.8, "largest_move_of_the_host_A": 0.29, "guest_Bader_charge_e": -0.71, "segregation_energy_eV": -2.09}}, {"form": "interstitial, 0.8 Å from the plane", "such_places_per_nm2": 7.26, "r²SCAN": {"nearest_site_of_the_clean_cell_A": 1.25, "guest_to_neighbours_A": {"Ru": [2.1, 2.13, 2.2, 2.33, 2.53]}, "guest_Voronoi_volume_A3": 12.1, "largest_move_of_the_host_A": 0.96, "guest_Bader_charge_e": -0.72, "segregation_energy_eV": -1.74}}, {"form": "interstitial, on the plane", "such_places_per_nm2": 3.63, "r²SCAN": {"nearest_site_of_the_clean_cell_A": 1.85, "guest_to_neighbours_A": {"Ru": [2.15, 2.16, 2.19, 2.26, 2.29]}, "guest_Voronoi_volume_A3": 11.4, "largest_move_of_the_host_A": 0.35, "guest_Bader_charge_e": -0.72, "segregation_energy_eV": -1.69}}, {"form": "in place of Ru, 1.0 Å from the plane", "such_places_per_nm2": 7.26, "r²SCAN": {"site_without_the_guest": {"neighbours": "10 Ru at a mean 2.65 Å", "Voronoi_volume_A3": 14.2}, "guest_off_that_site_A": 0.61, "guest_to_neighbours_A": {"Ru": [2.13, 2.24, 2.32, 2.63]}, "guest_Voronoi_volume_A3": 14.6, "largest_move_of_the_host_A": 0.32, "guest_Bader_charge_e": -0.72, "segregation_energy_eV": -1.68}}, {"form": "in place of Ru, on the plane (the roomiest site)", "such_places_per_nm2": 3.63, "r²SCAN": {"site_without_the_guest": {"neighbours": "12 Ru at a mean 2.77 Å", "Voronoi_volume_A3": 15.4}, "guest_off_that_site_A": 0.74, "guest_to_neighbours_A": {"Ru": [2.13, 2.2, 2.43]}, "guest_Voronoi_volume_A3": 15.6, "largest_move_of_the_host_A": 0.19, "guest_Bader_charge_e": -0.71, "segregation_energy_eV": -1.59}}, {"form": "interstitial, 0.2 Å from the plane", "such_places_per_nm2": 7.26, "r²SCAN": {"nearest_site_of_the_clean_cell_A": 1.12, "guest_to_neighbours_A": {"Ru": [2.1, 2.21, 2.23, 2.23]}, "guest_Voronoi_volume_A3": 13.1, "largest_move_of_the_host_A": 1.01, "guest_Bader_charge_e": -0.72, "segregation_energy_eV": -1.54}}, {"form": "in place of Ru, 4.1 Å from the plane (the tightest site)", "such_places_per_nm2": 7.26, "r²SCAN": {"site_without_the_guest": {"neighbours": "12 Ru at a mean 2.67 Å", "Voronoi_volume_A3": 13.4}, "guest_off_that_site_A": 0.65, "guest_to_neighbours_A": {"Ru": [2.22, 2.22, 2.37, 2.38, 2.74]}, "guest_Voronoi_volume_A3": 13.4, "largest_move_of_the_host_A": 0.17, "guest_Bader_charge_e": -0.7, "segregation_energy_eV": -0.41}}], "lowest_form": {"segregation_energy_eV": {"r²SCAN": -2.09, "PBEsol": -2.08, "RPBE": -1.96}, "agreement": "The methods agree on the sign. In r²SCAN, PBEsol and RPBE the boundary binds the guest. They span 0.13 eV, or 6% of the largest."}, "cohesion": {"method": "The cell is parted at the weakest cut that was found for the clean boundary (others may be as weak) by 13 Å of vacuum, with a dipole correction, and relaxed. The change in the work of separation is the guest's energy on the faces less that in its lowest form at the boundary (Rice and Wang's measure), so a positive one strengthens it and a negative one embrittles it. This is ideal brittle parting, with no plasticity, and it matters only as far as the guest gathers there. r²SCAN relaxed 4 of the potential's forms on the faces.", "lab_check": "This sort passed its lab check, of the sign of a guest's effect on cohesion in metals. Most of those measurements are loose, and the size of the change is unchecked.", "doubts": ["Some of these results are doubtful; see the notes after them."], "with_the_guest_in_its_lowest_form_on_or_just_under_either_face": {"form": "1.4 Å beyond the outermost plane of a face, with one Ru site left empty on the other face", "r²SCAN": {"site_without_the_guest": {"neighbours": "6 Ru at a mean 2.59 Å"}, "guest_to_neighbours_A": {"Ru": [2.09, 2.1]}, "largest_move_of_the_host_A": 0.08, "guest_Bader_charge_e": -0.67, "change_in_work_function_eV": 0.37, "segregation_energy_eV": -5.63}, "change_in_work_of_separation_eV_per_guest": {"r²SCAN": -3.54, "PBEsol": -3.8, "RPBE": -3.62}, "at_this_coverage": {"r²SCAN": {"J_m2": -0.69, "percent_of_the_clean_work": -13.4}}, "agreement": "The methods agree on the sign. In r²SCAN, PBEsol and RPBE it lowers the work of separation of the boundary. They span 0.26 eV, or 7% of the largest."}, "with_the_guest_left_where_that_cut_finds_it": "the same form", "notes_on_the_results": {"doubts": ["In r²SCAN, on the faces, the cell without the guest is magnetic, which may be an artefact."]}}, "structure": {"about": "The lowest form at the boundary, relaxed in r²SCAN, in Å, from the guest outwards. The boundary is normal to z.", "cell": [[7.025, -5.884, 0.0], [7.025, 5.884, 0.0], [0.0, 0.0, 26.038]], "atoms": "F 0.00 0.00 0.00; Ru -1.42 -1.10 -1.21; Ru -0.55 1.48 -1.60; Ru -1.87 -0.15 1.25; Ru 0.46 -1.06 2.08; Ru -0.35 1.48 2.56; Ru 2.86 -0.10 0.98; Ru 1.81 2.32 -0.74; Ru 0.94 -1.99 -2.12; Ru 1.73 0.50 -2.60; Ru 1.92 -2.61 0.53; Ru -0.48 3.30 0.47; Ru 1.93 2.36 1.67; Ru 3.28 -1.13 -1.20; Ru -0.60 -0.45 -3.60; Ru -0.54 -3.57 -0.75; Ru -2.87 2.28 -0.73; Ru -2.80 -2.62 0.50; Ru -3.93 -0.10 -0.17; Ru -0.39 -3.56 1.66; Ru -2.75 2.33 1.68; Ru -2.97 0.49 -2.63; Ru 2.00 0.52 3.52; Ru -1.89 -2.00 3.04; Ru 0.94 2.95 -3.12; Ru -1.43 -2.92 -3.11; Ru -2.69 0.51 3.60; Ru 2.79 -1.94 3.01; Ru 4.05 1.42 -1.53; Ru -0.32 -0.43 4.53; Ru -1.42 3.89 -2.08; Ru -3.74 -1.96 -2.05; Ru -1.40 2.02 -4.06; Ru -4.19 -1.05 2.15; Ru 0.43 3.93 3.02; Ru 0.46 -2.89 4.03; Ru 1.73 -4.44 -1.57; Ru 0.90 4.81 -1.21; Ru 1.72 -1.38 -4.57; Ru 4.32 1.44 2.48; Ru 0.94 1.08 -5.05; Ru -1.89 2.99 4.06; Ru 3.27 -2.95 -3.12; Ru 0.46 2.05 5.00; Ru 4.07 -0.46 -3.60; Ru 5.49 -0.11 -0.17; Ru 3.27 2.03 -4.07; Ru 5.09 -1.06 2.12; Ru -2.98 -1.39 -4.56; Ru 0.93 -3.83 -4.06; Ru 2.81 2.97 4.06; Ru -5.01 1.47 2.54; Ru 2.02 -1.36 5.50; Ru -0.63 -2.32 -5.55; Ru -1.42 0.16 -6.04; Ru -2.66 -1.37 5.51; Ru 4.34 -0.43 4.54; Ru -1.88 1.10 6.00; Ru -3.75 1.09 -5.06; Ru -5.29 -0.44 -3.60; Ru -0.63 4.50 -4.57; Ru -6.36 -0.08 1.07; Ru -0.34 -5.38 3.54; Ru -1.89 -3.84 5.01; Ru 2.80 1.10 5.99; Ru -5.03 -0.43 4.54; Ru 1.72 3.56 -5.55; Ru 3.27 0.16 -6.03; Ru -0.32 -2.30 6.48; Ru -4.24 2.06 5.02; Ru 6.39 0.49 -2.63; Ru 0.46 0.18 6.98; Ru -0.63 2.64 -6.52; Ru 0.93 -0.76 -7.02; Ru -0.32 4.52 5.50; Ru 4.06 -2.32 -5.55; Ru 1.71 -3.24 -6.53; Ru 5.62 1.08 -5.06; Ru 2.02 3.58 6.48; Ru 0.46 -4.78 5.99; Ru -2.97 -3.24 -6.53; Ru -2.67 3.58 6.49; Ru 1.70 1.71 -7.51; Ru -0.32 2.66 7.47; Ru -3.76 -0.76 -7.02; Ru -4.22 0.18 6.98; Ru -1.88 -0.75 7.96; Ru -2.98 1.71 -7.52; Ru -1.42 -1.71 -8.00; Ru 2.02 -3.23 7.47; Ru 2.80 -0.75 7.96; Ru -0.63 0.77 -8.47; Ru -2.66 -3.23 7.47; Ru -6.10 0.16 -6.03; Ru -0.64 -4.17 -7.52; Ru 5.15 0.18 6.98; Ru 3.26 -1.71 -8.01; Ru 2.03 1.72 8.45; Ru 5.61 -0.76 -7.02; Ru -2.65 1.72 8.46; Ru 0.92 4.18 -8.01; Ru 0.47 -1.70 8.94; Ru 0.91 -2.62 -8.95; Ru 4.05 0.77 -8.47; Ru -0.31 -4.16 8.45; Ru -0.32 0.78 9.41; Ru 0.46 5.13 7.96; Ru 1.70 -0.16 -9.47; Ru -1.43 3.27 -8.95; Ru -2.98 -0.16 -9.47; Ru -5.31 0.77 -8.47; Ru -4.21 -1.70 8.94; Ru -1.87 4.19 8.95; Ru -3.77 -2.62 -8.95; Ru 0.90 2.30 -9.99; Ru -1.86 -2.61 9.89; Ru 4.36 0.78 9.41; Ru 0.48 3.27 9.89; Ru -0.64 -1.12 -10.52; Ru 2.04 -0.16 10.41; Ru 2.82 -2.61 9.89; Ru -5.00 0.78 9.41; Ru -1.44 -3.59 -9.99; Ru -2.65 -0.16 10.41; Ru -3.78 2.30 -9.99; Ru -1.42 1.42 -10.86; Ru 4.05 -1.12 -10.51; Ru -1.85 2.30 10.93; Ru 6.38 -0.17 -9.47; Ru 3.26 1.42 -10.86; Ru 0.49 -3.58 10.93; Ru -0.31 -1.12 11.46; Ru 2.83 2.30 10.93; Ru 1.76 -1.98 -11.34; Ru 0.92 -4.46 -10.86; Ru -5.32 -1.12 -10.52; Ru -2.93 -1.98 -11.34; Ru 0.47 1.42 11.80; Ru 0.73 0.41 -11.97; Ru -0.59 3.91 -11.34; Ru 4.37 -1.12 11.46; Ru 6.72 -0.16 10.41; Ru -4.99 -1.12 11.45; Ru 1.98 -1.98 12.28; Ru -4.21 1.42 11.80; Ru -3.95 0.41 -11.97; Ru -2.71 -1.98 12.28; Ru -0.36 3.91 12.28; Ru -0.47 -2.99 -12.55; Ru 5.16 1.42 11.80; Ru 1.87 2.89 -12.55; Ru -1.68 0.41 12.91; Ru 5.42 0.41 -11.97; Ru -2.82 2.89 -12.55; Ru 3.00 0.41 12.91; Ru -6.37 0.41 12.91"}, "run_times": ["relaxations with the learned potential PET-MAD, which propose the guest's sites, 4 runs (96 to 156 atoms): 73 to 418 s each on 16 vCPUs (AMD EPYC, Intel Xeon).", "r²SCAN relaxation, 6 runs (96 to 97 atoms): 98 to 581 s each on 8 vCPUs (AMD EPYC).", "r²SCAN single point, with a search for lower electronic states, in the DFT code, 3 runs (96 to 97 atoms): 32 to 35 s each on one H200.", "PBEsol stresses of the perfect crystal, for its lattice, in the DFT code (2 atoms): 13 s on 16 vCPUs (AMD EPYC).", "PBEsol single point, with a search for lower electronic states, in the DFT code, 2 runs (96 atoms): 569 to 677 s each on 8 vCPUs (AMD EPYC).", "RPBE stresses of the perfect crystal, for its lattice, in the DFT code (2 atoms): 13 s on 16 vCPUs (AMD EPYC).", "RPBE single point, with a search for lower electronic states, in the DFT code, 2 runs (96 atoms): 547 to 587 s each on 8 vCPUs (AMD EPYC).", "r²SCAN relaxation, 13 runs (156 to 157 atoms): 290 to 1,080 s each on 16 vCPUs (AMD EPYC, AMD EPYC 9755, Intel Xeon).", "r²SCAN single point, with a search for lower electronic states, in the DFT code, 8 runs (156 to 157 atoms): 1,549 to 3,917 s each on 16 vCPUs (AMD EPYC, Intel Xeon).", "PBEsol single point, with a search for lower electronic states, in the DFT code, 2 runs (156 atoms): 1,001 to 1,010 s each on 16 vCPUs (AMD EPYC).", "RPBE single point, with a search for lower electronic states, in the DFT code, 2 runs (156 atoms): 1,002 to 1,195 s each on 16 vCPUs (Intel Xeon).", "r²SCAN relaxation (156 atoms): 2,235 s on 32 vCPUs (Intel Xeon).", "r²SCAN relaxation, 5 runs (156 to 157 atoms): 54 to 123 s each on one H100.", "r²SCAN single point, with a search for lower electronic states, in the DFT code, 3 runs (156 to 157 atoms): 304 to 438 s each on one H100.", "PBEsol single point, with a search for lower electronic states, in the DFT code, 2 runs (156 atoms): 58 to 60 s each on one H100.", "RPBE single point, with a search for lower electronic states, in the DFT code, 2 runs (156 atoms): 58 to 64 s each on one H100."]}